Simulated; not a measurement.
{"property": "cleavage with guests", "host": "Co", "host_structure": "hcp", "plane": "(0 0 0 1)", "guest": "Pd on Co sites", "coverage": "4.78 per nm², which is 1 in 4 of the plane's own cells", "series": ["The cleavage of hcp Co on (0 0 0 1), with guests on Co sites, 1 in 4 cells", "The cleavage of hcp Co on (0 0 0 1), with Pd on Co sites"], "definition": "The guests lie in an ordered sheet at the cut. The work of separation is the energy to part the crystal at a cut, per unit area, and so is the sum of the two new faces' energies. The rigid one moves the two sides apart with no atom relaxed, and the traction is its slope with the opening. The relaxed work's change for each guest is the guest's energy on the new face less that in the crystal, which is the segregation energy in Rice and Wang's theory of embrittlement. A negative one weakens the crystal. The number of guests is fixed, as in a fast fracture, and every cell is neutral. The relaxed work takes them from their lowest form in the crystal to their lowest on a face, and the rigid one parts the crystal as it has relaxed around them. The rigid values are those of one cut. The cut one layer further along, or one that leaves the guests on the other half, can be weaker. Other defects of the same atoms in the crystal, such as an interstitial guest beside a vacancy, weren't searched, and may be lower. The z axis is the plane's normal, so a slab's upper face is (0 0 0 1).", "method": "PBEsol in VASP 6.6.1 (a patched build), on 32 sites that are 15.9 Å thick, in a cell of 4.91 × 4.91 Å at 60°, with about 12.5 Å of vacuum once they're apart. The learned potential PET-OMat ranked the plane's cuts, of which PBEsol's lowest was taken, and searched the clean faces for a reconstruction in this cell. It then relaxed the guest from the faces' outermost Co sites, and from each sort of Co site in the crystal, in 22 relaxations. PBEsol relaxed the lowest forms, and every value and structure here is DFT's. In the crystal the plane's lattice and the cell's lean were held, and its height relaxed on the coarser mesh, so the traction at no opening isn't quite zero. The guest was given no moment of its own in its relaxations. Proposed forms in which a layer peels off, or a whole dense plane of a clean face slides onto other sites, were left out, since in a metastable crystal they begin another phase. The slab's middle, with 8 of its atoms, was held as in the crystal. The rest was relaxed on 36 k-points, and the energy is on 81 k-points, with Methfessel–Paxton smearing of 0.16 eV and, where its faces differ, a dipole correction. A relaxation had that only if the slab has a gap and its two vacuum levels differ by over 1 eV. The closed cell has the same points in the plane, and its cut was opened by lengthening its third vector, with fewer points along that as it opens, which can move the curve's tail by up to 3% of the work. All values are from plane waves to 600 eV and the PAW datasets Co_sv_GW and Pd_sv_GW. Stresses were corrected for the basis's Pulay stress. The runs had collinear spin, from a ferromagnetic start. r²SCAN, RPBE and r²SCAN+rVV10 repeated the key energies, and the traction at PBEsol's peak, as single points on its structures, strained to their own lattices, but for r²SCAN+rVV10, which is on r²SCAN's. The other functionals had the starting moments of PBEsol's magnetic states, and tried no others. Bader's charges are from critic2. Neighbours are listed out to 2.98 Å, or to 1.22 times the nearest one's distance if that is more, and gaps are those on the k-mesh. There is no spin–orbit coupling, zero-point motion or temperature.", "known_errors": "On the cases calculated so far, the main method missed its check against published measurements, most of them taken from abstracts or at second hand: against solutes' measured enthalpies of segregation to elements' surfaces, the sign was right in 63 of 69. The size was off by 85% (0.33 eV) at the median of 30, and typically 1.7 times the measured one, and the order was right in 87% of the pairs whose measurements differ by over 30%. In a few tests, a finer k-mesh, a thicker slab or single points in a second code, our DFT code, moved a guest's change in the relaxed work by about 0.01 eV, or under 1% of its cell's work. A harder search of 9 random cases moved none by over 0.01 eV. Those forms are included, but a face, or a guest on a site, may have a lower one too. The changes in the rigid work and the traction depend far more on the guest's form, and on how it lies to the cut: with N in AlN, two equally low forms give the first as 0.0 and −1.0 eV. r²SCAN overstates ferromagnetic metals' moments, so PBEsol is the main method here.", "change_in_the_relaxed_work_eV_per_guest": {"PBEsol": -0.67, "r2SCAN": -0.64, "RPBE": -0.63, "r2SCAN+rVV10": -0.62}, "agreement_on_that_change": "The methods agree on the sign. They span 0.05 eV, or 8% of their mean size.", "change_in_the_relaxed_work_percent": {"PBEsol": -10.1, "r2SCAN": -11.0, "RPBE": -12.0, "r2SCAN+rVV10": -9.2}, "change_in_the_rigid_work_eV_per_guest": {"PBEsol": -0.54, "r2SCAN": -0.48, "RPBE": -0.49, "r2SCAN+rVV10": -0.47}, "change_in_the_peak_traction_percent": {"PBEsol": -6.0, "r2SCAN": -9.2, "RPBE": -7.1, "r2SCAN+rVV10": -8.4}, "agreement_on_the_traction's_change": "The methods agree on the sign. They span 3.2 percentage points, or 42% of their mean size.", "relaxed_work_of_separation_J_per_m2": {"with_guests": {"PBEsol": 4.55, "r2SCAN": 3.9, "RPBE": 3.34, "r2SCAN+rVV10": 4.61}, "clean": {"PBEsol": 5.07, "r2SCAN": 4.38, "RPBE": 3.8, "r2SCAN+rVV10": 5.07}}, "peak_traction_GPa": {"with_guests": {"PBEsol": 34.1, "r2SCAN": 31.5, "RPBE": 26.9, "r2SCAN+rVV10": 33.8}, "clean": {"PBEsol": 36.3, "r2SCAN": 34.7, "RPBE": 28.9, "r2SCAN+rVV10": 36.9}}, "cut": {"bonds_broken_in_the_cell": "12 Co–Co of 2.44 Å", "outermost_atoms": "4 Co on both faces", "gap_between_its_atomic_planes_ang": 1.98}, "perfect_crystal_PBEsol": {"space_group": "P6_3/mmc (194)", "conventional_cell_to_which_the_indices_refer": {"a_ang": 2.457, "c_ang": 3.969, "gamma": 120.0}, "atoms": [{"element": "Co", "neighbours_ang": "6 Co at 2.439, 6 Co at 2.457", "bader_charge_e": 0.0, "moment_muB": 1.64}]}, "guest_in_the_crystal_PBEsol": {"distance_from_the_cut's_middle_ang": 1.03, "neighbours_ang": "6 Co at 2.457, 6 Co at 2.512", "bader_charge_e": -0.49, "moment_muB": 0.38, "expansion_along_the_normal_ang": 0.11, "starts_on_the_coarser_mesh": [{"start": "one of the search's", "ended": "as the one given"}], "structure": {"cell_ang": [[4.915, 0.0, 0.0], [2.457, 4.256, 0.0], [0.0, 0.0, 15.989]], "atoms_ang": ["Co -1.229 -0.727 1.061", "Co -1.229 0.709 3.034", "Co -1.229 -0.710 5.011", "Co -1.229 0.709 6.995", "Co -1.229 -0.710 8.979", "Co -1.229 0.709 10.957", "Co -1.229 -0.727 12.929", "Co 0.015 1.428 1.061", "Co -0.003 2.839 3.020", "Co 0.001 1.419 5.011", "Co -0.001 2.838 6.995", "Co 0.001 1.419 8.979", "Co -0.003 2.839 10.970", "Co 0.015 1.428 12.929", "Co 0.011 2.831 14.990", "Co 1.229 -0.709 1.011", "Co 1.229 0.706 3.020", "Co 1.229 -0.709 5.018", "Co 1.229 0.708 6.995", "Co 1.229 -0.709 8.972", "Co 1.229 0.706 10.970", "Co 1.229 -0.709 12.979", "Co 1.229 0.722 14.990", "Co 2.442 1.428 1.061", "Co 2.460 2.839 3.020", "Co 2.457 1.419 5.011", "Co 2.459 2.838 6.995", "Co 2.457 1.419 8.979", "Co 2.460 2.839 10.970", "Co 2.442 1.428 12.929", "Co 2.446 2.831 14.990", "Pd -1.229 0.709 14.990"]}}, "guest_on_a_face_PBEsol": {"face": "upper", "height_over_the_host's_outermost_atom_ang": 0.28, "neighbours_ang": "6 Co at 2.473, 3 Co at 2.617", "bader_charge_e": -0.45, "moment_muB": 0.34, "work_function_eV": {"upper_face": 5.16, "lower_face": 5.13}, "moment_muB_per_cell": 50.13, "starts_on_the_coarser_mesh": [{"start": "one of the search's", "ended": "as the one given"}], "structure": {"cell_ang": [[4.915, 0.0, 0.0], [2.457, 4.256, 0.0], [0.0, 0.0, 26.4]], "atoms_ang": ["Co -1.229 -0.710 6.294", "Co -1.229 0.709 8.225", "Co -1.229 -0.710 10.233", "Co -1.229 0.709 12.203", "Co -1.229 -0.710 14.188", "Co -1.229 0.709 16.146", "Co -1.229 -0.705 18.160", "Co -0.001 1.418 6.294", "Co -0.001 2.837 8.221", "Co -0.001 1.418 10.233", "Co 0.000 2.837 12.203", "Co 0.000 1.418 14.188", "Co 0.004 2.834 16.169", "Co -0.004 1.416 18.160", "Co 0.001 2.836 20.082", "Co 1.228 -0.710 6.294", "Co 1.228 0.709 8.221", "Co 1.228 -0.710 10.234", "Co 1.228 0.709 12.203", "Co 1.228 -0.710 14.188", "Co 1.228 0.714 16.169", "Co 1.228 -0.710 18.147", "Co 1.228 0.711 20.082", "Co 2.457 1.418 6.294", "Co 2.457 2.837 8.221", "Co 2.457 1.418 10.233", "Co 2.457 2.837 12.203", "Co 2.457 1.418 14.188", "Co 2.452 2.834 16.169", "Co 2.461 1.416 18.160", "Co 2.455 2.836 20.082", "Pd -1.229 0.709 20.363"]}}, "clean_slab_PBEsol": {"work_function_eV": 5.13, "moment_muB_per_cell": 51.3, "largest_move_from_the_crystal's_sites_ang": 0.04}, "rigid_opening_with_guests_PBEsol": {"columns": ["opening_ang", "energy_J_per_m2", "traction_GPa", "largest_moment_muB"], "rows": ["0 | 0.0 | -0.35 | 1.67", "0.25 | 0.401 | 27.3 | 1.73", "0.45 | 1.028 | 33.6 | 1.76", "0.52 | 1.266 | 34.1 | 1.77", "0.65 | 1.704 | 33.1 | 1.78", "0.9 | 2.48 | 28.3 | 1.79", "1.4 | 3.6 | 16.6 | 1.79", "2.2 | 4.418 | 5.43 | 1.77", "apart | 4.734 | – | 1.76"]}, "rigid_opening_clean_PBEsol": {"columns": ["opening_ang", "energy_J_per_m2", "traction_GPa", "largest_moment_muB"], "rows": ["0 | 0.0 | -0.28 | 1.64", "0.25 | 0.416 | 28.7 | 1.7", "0.45 | 1.076 | 35.7 | 1.74", "0.54 | 1.403 | 36.3 | 1.75", "0.65 | 1.801 | 35.6 | 1.76", "0.9 | 2.638 | 30.7 | 1.77", "1.4 | 3.866 | 18.5 | 1.77", "2.2 | 4.782 | 6.15 | 1.76", "apart | 5.146 | – | 1.75"]}, "run_times": ["PBEsol relaxation of the crystal, in VASP (2 atoms): 621 s on 16 vCPUs (AMD EPYC).", "a search of cuts and their faces on the learned potential PET-OMat (8 atoms): 59 s on 16 vCPUs (Intel Xeon).", "PBEsol relaxation of a slab, in VASP (8 atoms): 302 s on 16 vCPUs (AMD EPYC).", "PBEsol relaxation of a slab, from a shake, in VASP (8 atoms): 1,439 s on 16 vCPUs (AMD EPYC).", "a search of faces in a wider cell on the learned potential PET-OMat (32 atoms): 174 s on 16 vCPUs (AMD EPYC).", "PBEsol relaxation of a slab, in VASP, 2 runs (32 atoms): 1,550 to 6,609 s each on 32 vCPUs (AMD EPYC).", "PBEsol relaxation of a slab, from a shake, in VASP (32 atoms): 11,668 s on 32 vCPUs (AMD EPYC).", "a search of a guest's sites on the learned potential PET-OMat (32 atoms): 52 s on 16 vCPUs (AMD EPYC).", "PBEsol single point of the closed cell, in VASP, 3 runs (32 atoms): 987 to 2,154 s each on 32 vCPUs (AMD EPYC, Intel Xeon).", "PBEsol single point of a slab, in VASP, 4 runs (32 atoms): 1,635 to 2,252 s each on 32 vCPUs (AMD EPYC).", "PBEsol single point of a partly opened cut, in VASP, 14 runs (32 atoms): 1,065 to 2,450 s each on 32 vCPUs (AMD EPYC, Intel Xeon).", "r²SCAN relaxation of the crystal, in VASP (2 atoms): 538 s on 16 vCPUs (AMD EPYC).", "r²SCAN single point of the closed cell, in VASP, 2 runs (32 atoms): 1,432 to 2,071 s each on 32 vCPUs (AMD EPYC).", "r²SCAN single point of a slab, in VASP, 4 runs (32 atoms): 1,884 to 3,432 s each on 32 vCPUs (AMD EPYC, Intel Xeon).", "r²SCAN single point of a partly opened cut, in VASP, 2 runs (32 atoms): 2,935 to 3,776 s each on 32 vCPUs (AMD EPYC).", "RPBE relaxation of the crystal, in VASP (2 atoms): 219 s on 16 vCPUs (AMD EPYC).", "RPBE single point of the closed cell, in VASP, 2 runs (32 atoms): 1,320 to 1,754 s each on 32 vCPUs (AMD EPYC, Intel Xeon).", "RPBE single point of a slab, in VASP, 4 runs (32 atoms): 1,266 to 2,592 s each on 32 vCPUs (AMD EPYC, Intel Xeon).", "RPBE single point of a partly opened cut, in VASP, 2 runs (32 atoms): 1,412 to 2,532 s each on 32 vCPUs (AMD EPYC, Intel Xeon).", "r²SCAN+rVV10 single point of the closed cell, in VASP, 2 runs (32 atoms): 2,152 to 3,241 s each on 32 vCPUs (AMD EPYC, Intel Xeon).", "r²SCAN+rVV10 single point of a slab, in VASP, 4 runs (32 atoms): 2,270 to 3,571 s each on 32 vCPUs (AMD EPYC, Intel Xeon).", "r²SCAN+rVV10 single point of a partly opened cut, in VASP, 2 runs (32 atoms): 3,358 to 4,435 s each on 32 vCPUs (AMD EPYC, Intel Xeon).", "PBEsol relaxation of the crystal with its guest, in VASP (32 atoms): 3,475 s on 32 vCPUs (AMD EPYC)."]}